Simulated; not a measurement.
{"formula": "Ca3Pt2In2", "space_group": "Pbcm", "property": "plasma frequency and Fermi velocity", "method": {"name": "r²SCAN", "program": "The DFT code and BoltzTraP2 26.3.1", "known_error": "In our tests on 28 metals, its plasma frequencies missed the measured ones by 13% in the median and were mostly too high, most of all in the magnets Fe and FeSn, at 1.7 and 2.6 times the measured."}, "notes": ["BoltzTraP2 interpolated the bands from 2688 irreducible k-points. The sums over the Fermi surface are at 300 K, without spin–orbit coupling. The plasma frequency is Drude's, unscreened. All electrons are taken to have one mean free path λ, which isn't calculated. Correlations that make electrons heavier are left out."], "structure": {"cell": {"a": 5.905, "b": 8.1, "c": 14.46}, "sites": [["Ca", "4d", 0.1128, 0.2428, 0.25], ["Ca", "8e", 0.3441, 0.6026, 0.0931], ["Pt", "8e", 0.141, 0.5402, 0.5953], ["In", "4c", 0.1455, 0.25, 0], ["In", "4d", 0.3853, 0.8993, 0.25]], "relaxed_in": "r²SCAN", "starting_structure": "a guess, made by putting other elements into another crystal's structure, and relaxing or resizing it with learned potentials"}, "values": {"plasma_frequency_eV": 2.3, "rms_fermi_velocity_1e5_m_per_s": 3.82, "resistivity_times_mean_free_path_1e-16_ohm_m2": 39.1, "lowest_plasma_frequency_eV": 1.58, "highest_plasma_frequency_eV": 3.07, "resistivity_times_mean_free_path_along_best_axis_1e-16_ohm_m2": 24.1, "resistivity_times_mean_free_path_along_worst_axis_1e-16_ohm_m2": 66.8}, "ground_state": {"method": "r²SCAN", "program": "dft", "energy_above_hull_meV_per_atom": 2, "magnetic_order": "none"}, "notes_on_the_results": {"notes": ["The plasma frequency is 3.07 eV along b, 1.98 along c and 1.58 along a, with a root mean square of 2.30. On their own k-mesh, these sums have 0.34 states per eV and atom at the Fermi level.", "The resistivity times λ is 24.1 × 10⁻¹⁶ Ω m² along b, 49.7 along c and 66.8 along a, with a harmonic mean of 39.1."]}, "run_times": {"this_property": ["r²SCAN single point with band energies, 15 runs (28 atoms, 105 k-points): from 53 s (bands at 30 k-points) to 4.9 min (bands at 672 k-points) on 16 vCPUs (Intel Xeon), summing to 47 min.", "BoltzTraP2, band interpolation and Boltzmann transport, 6 runs (28 atoms): from 3 s (9 bands, 30 irreducible k-points) to 40 s (10 bands, 2,688 irreducible k-points) on 4 vCPUs (AMD EPYC), summing to 62 s.", "Together these used 13 vCPU-hours."]}}